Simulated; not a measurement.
{"film": "amorphous In–Zn oxide (In:Zn = 5:1)", "defect": "one added O", "series": "Added O atoms in amorphous In–Zn oxide (In:Zn = 5:1), from site to site", "method": "Plane-wave PAW DFT in our DFT code, at the one k-point (¼, ¼, ¼) and at the film's own fixed lattice. r²SCAN found the structures, with the middle of a smooth cutoff at 330 eV in the searches and then at 540 eV. HSE06, DD-PBE0 and HISS are single points at those structures, at 510 eV. DD-PBE0 has 1/ε∞ = 0.244 of exact exchange, by the film's calculated ε∞, and HISS is a double range-separated hybrid. An even number of electrons was relaxed without spin, and then tested for a lower magnetic state in r²SCAN, but in the hybrids only at a peroxide's saddles with a narrow gap. \"HSE06, relaxed\" is no single point, but has each structure converged again in HSE06. At each charge DFT relaxed starting structures about the site. Where a first round of those gave a form of the wanted sort, with an even number of electrons, a learned potential proposed more. The lowest form of that sort was taken, which needn't be the lowest in the cell. Where hops were searched, it then settled, step by step, into any lower minimum that it reaches with its charge kept, either over less than 0.2 eV or, if that minimum is no hop away, by a way no higher than its lowest hop. The film wasn't annealed about it. At −2 the added O is an oxide ion like the rest, and is taken to be the one that is left over when all O are matched to the perfect film's sites by the least movement. At 0 two O are bonded, as a peroxide. The first starts lay within about 3.5 Å of the chosen O, and were followed wherever they relaxed to. The charge −1, which has one hole within 4.2 Å of the added O, was searched from their forms. A single hole counts as trapped if two atoms have at least 0.45 of its spin in r²SCAN, by Hirshfeld's moments. r²SCAN tends to spread a hole, and to distort the film too little about it. It may find none where a hybrid would, and the hybrids' single points may bind one too weakly. That, or a missed form, would make the correlation energy U too low. So a hole was also relaxed in HSE06 directly, with the metals pushed back from one O near the defect, and the spin set there. It began from r²SCAN's lowest minimum, or from the form with no hole, and r²SCAN's starts may include its result. In \"HSE06, relaxed\", levels and comparisons between sites take the lower of the two forms, unless that hole went over 4.2 Å away. Where it's over 0.1 eV the lower, those comparisons leave out the other methods' values that involve this charge, as a film's means always do. They leave out those values in every method where HSE06's hole didn't stay at the defect, and r²SCAN's lies over 0.2 eV above one that spread or went elsewhere. A hop moves the defect by over 1.5 Å, or changes which anions are bonded to each other. It keeps its charge all the way, and in r²SCAN has a barrier back of at least 0.15 eV. Ways on which the charge leaves for a band weren't aimed at, and don't count. An oxide ion often moves by pushing on the next, so any O within 3 Å of it may make that move. But where the spare's own place moves no more than 1.5 Å, it's called a rearrangement, and isn't ranked among the ion's hops. A peroxide's paths were searched without spin, so a lower one on which its two holes part would be missed. A hop's barrier is r²SCAN's highest saddle over the start, with no zero-point energy or correction for images. Where it has several, those within 0.1 eV of that one were tested too, and some lower ones, as where its prefactor is large. So was every saddle at which a peroxide's bond is over 1.6 Å long, or shared with a third O, as the hybrids raise those. Its rate adds the waiting time over any of them that lengthens the wait by a quarter or more in some method. An untested one may still be the slowest. A rate is along that one way, and counts no time in any minimum but the start. A hop's end may fall further. A single hop may be undone, so these aren't the activation energies of diffusion. Climbing-image nudged elastic bands (NEBs) ran towards the likeliest neighbouring minima. A saddle was sought at each hump, and any that converged was relaxed down both sides, until saddles, or NEBs with no hump, joined the two ends, or a few rounds had run. The lowest hops found are given, with each sort of end in turn. Rates are from harmonic transition-state theory with quantum modes and no thermal expansion, times Skodje and Truhlar's tunnelling factor for a parabolic barrier. A prefactor is one saddle's rate divided by exp(−barrier/kT), so it includes the zero-point energy, which the barrier leaves out. Every method's rate has r²SCAN's prefactor, in which any other mode within 15 cm⁻¹ of zero counts as 15. The modes are the whole cell's, at the lower cutoff. Structures and charges are r²SCAN's. A way that was still unjoined after a few rounds of NEBs was dropped, unless those put it under every joined hop, in which case more were run. In, Ga and Zn count as bonded to O, F or N within 2.65, 2.35 and 2.5 Å, and to Cl within 0.35 more. Two anions are bonded within 2.1 Å, or 2.3 with Cl. A metal's count of O leaves out an added O₂. Its bond to O is broken or made if it passes that length by 0.15 Å on both sides.", "film's_making": "The film is modelled by 7 cubic, periodic and stoichiometric cells of 174 atoms, with no surface and no hydrogen of their own. A learned potential cooled each from a melt, at 30 K/ps from 1,900 to 700 K, at no pressure. Most compositions were cooled more slowly, but those like this one then tend to crystallise. 1 more of this film's cells was dropped for beginning to crystallise. r²SCAN relaxed the cells to zero pressure, though a cube keeps a shear stress of about 1 GPa, and aged them: it put a vacancy (neutral, and +2) or a proton at each O, or a hydride beside each metal atom, relaxed, undid that and relaxed again, and kept any form that was over 0.04 eV lower with no O–O or metal–metal bond. A wider search can still find lower ones. A sputtered or ALD film isn't made so, and its structure may differ.", "known_errors": "At 14 sites of seven such defects in two compositions, r²SCAN's search was repeated with about twice the starts and paths. Two, of F and Cl in an O's place, found lower starts and hadn't ended. Of the others' 14 lowest barriers, eight stayed within 0.05 eV, and six fell, by 3 to 23%, so a lower hop is often missed. Converged again in cells four times as large, in r²SCAN at the lower cutoff, 13 barriers moved by 0.06 eV (root mean square; 4% of their mean), and one of them by about 20%. Another, which moves 26 atoms, didn't converge there. At the same structures, 94 r²SCAN barriers, none of them O₂'s, differed in VASP by 0.05 eV (root mean square; 4% of their mean), and the oxide ion's by 9%. Against the RPA at the same structures, 131 barriers of F, Cl, N₂ and the oxide ion differed by 8% in r²SCAN, 4% in HSE06, 5% in DD-PBE0 and 14% in HISS (root mean squares, over their mean of 1.3 eV). But 31 of a peroxide were on average 5% under the RPA's in r²SCAN, and 28% over it in HSE06, 33% in DD-PBE0 and 55% in HISS. These defects' prefactors weren't tested, and nor was the harmonic approximation.", "lab_check": "We know of no measured barrier or rate that is surely this defect's, so these values are unchecked.", "cell": {"atoms": "In60 Zn12 O102", "side_Å": 13.3, "film's_density_g/cm³": 6.63}, "site": "cell 1, site 137, an O that was chosen at random, apart from its cell's others", "charges": [{"charge": "−2", "start": {"it_is": "an oxide ion", "its_anions": [{"atom": "O", "its_metals_(and_how_many_O_each_has)": "In at 2.06 Å (6 O), In at 2.10 Å (7 O), In at 2.18 Å (6 O), Zn at 2.48 Å (5 O)", "Bader_charge_e": -1.29}]}, "other_charges'_lowest_forms,_with_electrons_at_the_conduction_edge": {"0": {"away_Å": 4.9, "over_this_start,_with_that_move_but_no_barrier_eV": {"r²SCAN": 0.84, "HSE06": 1.02, "DD-PBE0": 1.6, "HISS": 1.83, "HSE06, relaxed": 1.09}}, "−1": {"away_Å": 0.3, "over_this_start,_with_that_move_but_no_barrier_eV": {"r²SCAN": 0.62, "HSE06": 0.93, "DD-PBE0": 1.22, "HISS": 1.32, "HSE06, relaxed": 0.96}}}, "search": "22 relaxations at neighbouring places, 15 NEBs and 13 saddles, some of which may be the same", "hops": [{"hop": "the spare oxide ion moves on", "the_spare's_place_moves,_whichever_O_takes_it,_by_Å": 4.07, "saddles_on_the_way": 1, "film's_change": {"furthest_move": "O by 1.90 Å", "move_over_0.5_Å": "3 O and 1 In", "bonds_broken": "3 In–O", "bonds_made": "2 In–O and 1 Zn–O"}, "saddle": {"its_unstable_mode_moves_most": "O", "moving_O's_metals": "Zn at 1.88 Å (4 O), Zn at 1.88 Å (5 O)", "atoms_within_3.5_Å_of_the_moving_O_xyz": "O 0.00 0.00 0.00; Zn 1.52 0.91 -0.63; Zn -1.59 -0.88 -0.48; In 1.95 -1.77 1.17; O 2.89 0.01 0.48; O 1.33 0.90 -2.63; O -2.35 0.95 -1.81; In -1.43 2.63 -0.91; O -1.66 -2.80 0.13; O -1.04 0.25 3.11; In -0.82 0.48 -3.15; O -1.56 -1.50 -2.49; O 2.17 2.69 0.03; O -3.30 -0.73 0.71", "imaginary_wavenumber_cm⁻¹": 175}, "end": {"it_is": "an oxide ion", "its_anions": [{"atom": "O", "its_metals_(and_how_many_O_each_has)": "Zn at 1.91 Å (4 O), Zn at 1.92 Å (4 O), In at 2.15 Å (5 O)", "Bader_charge_e": -1.27}]}, "end_over_the_start_eV": {"r²SCAN": 0.37, "HSE06": 0.41, "DD-PBE0": 0.41, "HISS": 0.46}, "barrier_eV": {"r²SCAN": 0.81, "HSE06": 0.87, "DD-PBE0": 0.88, "HISS": 0.97, "HSE06, relaxed": 0.88}, "barrier's_range_across_methods": {"eV": 0.16, "percent_of_their_mean": 18}, "zero-point_change_eV": -0.02, "rates": {"100 °C": {"prefactor_THz": 7.1, "log10_of_the_rate_per_second": {"r²SCAN": 2.0, "HSE06": 1.0, "DD-PBE0": 1.0, "HISS": -0.2, "HSE06, relaxed": 1.0}, "range_in_decades": 2.2}, "250 °C": {"prefactor_THz": 6.9, "log10_of_the_rate_per_second": {"r²SCAN": 5.1, "HSE06": 4.4, "DD-PBE0": 4.4, "HISS": 3.5, "HSE06, relaxed": 4.4}, "range_in_decades": 1.6}, "400 °C": {"prefactor_THz": 6.8, "log10_of_the_rate_per_second": {"r²SCAN": 6.8, "HSE06": 6.3, "DD-PBE0": 6.3, "HISS": 5.6, "HSE06, relaxed": 6.2}, "range_in_decades": 1.2}}, "notes": ["At the end, relaxing in HSE06 led to another structure, with a move of 0.6 Å, so that has no value."]}, {"hop": "the spare oxide ion moves on", "the_spare's_place_moves,_whichever_O_takes_it,_by_Å": 5.58, "saddles_on_the_way": 2, "film's_change": {"furthest_move": "O by 3.37 Å", "move_over_0.5_Å": "3 O and 1 Zn", "bonds_broken": "3 In–O and 3 Zn–O", "bonds_made": "4 In–O and 2 Zn–O"}, "saddle": {"its_unstable_mode_moves_most": "O", "moving_O's_metals": "Zn at 2.01 Å (5 O), In at 2.07 Å (6 O), In at 2.39 Å (6 O), In at 2.61 Å (6 O)", "atoms_within_3.5_Å_of_the_moving_O_xyz": "O 0.00 0.00 0.00; Zn 0.71 -0.91 -1.65; In -0.05 2.01 0.46; In 2.35 -0.18 0.44; In -1.96 0.63 -1.60; O 2.12 0.59 -1.58; O -1.46 -1.38 -1.96; O 1.91 1.57 1.52; O 1.96 -2.13 -0.62; O -1.67 1.61 1.90; O -1.42 2.56 -1.06; O -1.85 -1.72 2.14; In -1.17 0.03 3.16; O -3.46 0.25 -0.25", "imaginary_wavenumber_cm⁻¹": 100}, "end": {"it_is": "an oxide ion", "its_anions": [{"atom": "O", "its_metals_(and_how_many_O_each_has)": "In at 2.10 Å (6 O), In at 2.12 Å (6 O), In at 2.12 Å (6 O)", "Bader_charge_e": -1.27}]}, "end_over_the_start_eV": {"r²SCAN": 0.42, "HSE06": 0.55, "DD-PBE0": 0.54, "HISS": 0.74, "HSE06, relaxed": 0.54}, "barrier_eV": {"r²SCAN": 1.14, "HSE06": 1.3, "DD-PBE0": 1.3, "HISS": 1.56, "HSE06, relaxed": 1.3}, "barrier's_range_across_methods": {"eV": 0.42, "percent_of_their_mean": 32}, "zero-point_change_eV": -0.06, "rates": {"100 °C": {"prefactor_THz": 39.0, "log10_of_the_rate_per_second": {"HSE06": -4.0, "DD-PBE0": -4.0, "HISS": -7.5, "HSE06, relaxed": -4.0}, "range_in_decades": 3.5}, "250 °C": {"prefactor_THz": 32.0, "log10_of_the_rate_per_second": {"HSE06": 0.9, "DD-PBE0": 1.0, "HISS": -1.5, "HSE06, relaxed": 1.0}, "range_in_decades": 2.5}, "400 °C": {"prefactor_THz": 30.0, "log10_of_the_rate_per_second": {"HSE06": 3.7, "DD-PBE0": 3.7, "HISS": 1.8, "HSE06, relaxed": 3.7}, "range_in_decades": 1.9}}, "notes": ["At the saddle, in r²SCAN, the highest filled level lies over the conduction edge or within 0.3 eV of it, so in a larger cell the band may take its electrons."]}], "barriers_of_the_other_hops_that_were_found,_in_r²SCAN_at_the_lower_cutoff_eV": [1.56, 2.11], "notes": ["In r²SCAN, another charge's lowest form lies under the top of every hop that was found, so it may sooner change its charge. Doing so in place may take more."]}, {"charge": "0", "start": {"it_is": "a peroxide ion", "bonds": ["O–O at 1.502 Å"], "its_anions": [{"atom": "O", "its_metals_(and_how_many_O_each_has)": "In at 2.19 Å (6 O), In at 2.26 Å (6 O), In at 2.37 Å (6 O)", "Bader_charge_e": -0.72}, {"atom": "O", "its_metals_(and_how_many_O_each_has)": "In at 2.18 Å (6 O), Zn at 2.20 Å (5 O), In at 2.23 Å (6 O)", "Bader_charge_e": -0.72}]}, "other_charges'_lowest_forms,_with_electrons_at_the_conduction_edge": {"−1": {"away_Å": 4.7, "over_this_start,_with_that_move_but_no_barrier_eV": {"r²SCAN": -0.22, "HSE06": -0.09, "DD-PBE0": -0.38, "HISS": -0.51, "HSE06, relaxed": -0.13}}, "−2": {"away_Å": 4.9, "over_this_start,_with_that_move_but_no_barrier_eV": {"r²SCAN": -0.84, "HSE06": -1.02, "DD-PBE0": -1.6, "HISS": -1.83, "HSE06, relaxed": -1.09}}}, "search": "36 relaxations at neighbouring places, 28 NEBs and 35 saddles, some of which may be the same", "hops": [{"hop": "the O–O bond passes to another pair of O", "saddles_on_the_way": 2, "film's_change": {"furthest_move": "O by 1.59 Å", "move_over_0.5_Å": "2 O, 1 In and 1 Zn", "bonds_broken": "2 In–O and 2 Zn–O", "bonds_made": "1 In–O and 1 Zn–O"}, "saddle": {"its_unstable_mode_moves_most": "O", "bonds": ["O–O at 2.074 Å", "O–O at 2.006 Å"], "its_anions": [{"atom": "O", "its_metals_(and_how_many_O_each_has)": "In at 2.13 Å (6 O), In at 2.15 Å (6 O), In at 2.23 Å (6 O)", "Bader_charge_e": -1.03, "spin": 0.15}, {"atom": "O", "its_metals_(and_how_many_O_each_has)": "In at 2.13 Å (5 O), In at 2.14 Å (6 O), In at 2.26 Å (7 O)", "Bader_charge_e": -1.01, "spin": 0.15}, {"atom": "O", "its_metals_(and_how_many_O_each_has)": "In at 2.12 Å (6 O), In at 2.12 Å (6 O), Zn at 2.29 Å (6 O)", "Bader_charge_e": -0.75}], "moving_O's_metals": "In at 2.12 Å (6 O), In at 2.12 Å (6 O), Zn at 2.29 Å (6 O)", "atoms_within_3.5_Å_of_the_moving_O_xyz": "O 0.00 0.00 0.00; O 1.60 1.17 -0.32; O -1.92 -0.41 0.67; In 0.17 1.77 1.15; In -1.63 0.47 -1.27; Zn 0.61 -1.61 1.52; O 1.34 0.15 2.23; O 2.07 -1.70 0.02; In 0.90 -1.92 -1.68; O -1.81 2.17 0.04; O -0.90 -1.17 -2.54; O -0.41 -3.02 -0.27; In 3.13 0.00 0.86; O 1.76 -0.44 -2.98", "imaginary_wavenumber_cm⁻¹": 311}, "end": {"it_is": "a peroxide ion", "bonds": ["O–O at 1.499 Å"], "its_anions": [{"atom": "O", "its_metals_(and_how_many_O_each_has)": "In at 2.15 Å (6 O), In at 2.22 Å (6 O), In at 2.62 Å (6 O)", "Bader_charge_e": -0.74}, {"atom": "O", "its_metals_(and_how_many_O_each_has)": "In at 2.14 Å (5 O), In at 2.34 Å (7 O), In at 2.35 Å (6 O)", "Bader_charge_e": -0.73}]}, "end_over_the_start_eV": {"r²SCAN": 0.16, "HSE06": 0.2, "DD-PBE0": 0.19, "HISS": 0.24, "HSE06, relaxed": 0.2}, "barrier_eV": {"r²SCAN": 1.09, "HSE06": 1.52, "DD-PBE0": 1.52, "HISS": 1.8, "HSE06, relaxed": 1.5}, "barrier's_range_across_methods": {"eV": 0.71, "percent_of_their_mean": 48}, "zero-point_change_eV": -0.04, "rates": {"100 °C": {"prefactor_THz": 21.0, "log10_of_the_rate_per_second": {"r²SCAN": -1.3, "HSE06": -7.2, "DD-PBE0": -7.2, "HISS": -11.0, "HSE06, relaxed": -7.0}, "range_in_decades": 9.7}, "250 °C": {"prefactor_THz": 18.0, "log10_of_the_rate_per_second": {"r²SCAN": 2.8, "HSE06": -1.4, "DD-PBE0": -1.4, "HISS": -4.1, "HSE06, relaxed": -1.2}, "range_in_decades": 6.9}, "400 °C": {"prefactor_THz": 16.0, "log10_of_the_rate_per_second": {"r²SCAN": 5.1, "HSE06": 1.8, "DD-PBE0": 1.8, "HISS": -0.3, "HSE06, relaxed": 2.0}, "range_in_decades": 5.4}}, "notes": ["At the saddle, in HSE06, DD-PBE0, HISS and relaxed HSE06, it's at least partly spin-polarised, though the structure was found without spin."]}], "barriers_of_the_other_hops_that_were_found,_in_r²SCAN_at_the_lower_cutoff_eV": [1.48, 1.55, 1.66, 1.79, 2.56], "notes": ["r²SCAN's search also met a minimum 0.26 eV under the start, with the defect 6.8 Å away and 8 of the atoms moved by over 0.5 Å.", "In r²SCAN, HSE06, DD-PBE0, HISS and relaxed HSE06, another charge's lowest form lies under the top of every hop that was found, so it may sooner change its charge in a film that has free electrons. Doing so in place may take more."]}], "note_on_the_runs": "A run of rough relaxations has up to four, with the time of all and the steps of the longest.", "run_times": ["rough r²SCAN relaxations of a search, in our DFT code, 15 runs (175 atoms): 289 to 1,872 s each on 4 vCPUs (AMD EPYC, Intel Xeon).", "rough r²SCAN bands, with their saddles and descents, in our DFT code, 43 runs (175 atoms): 194 to 6,950 s each on 4 vCPUs (AMD EPYC, Intel Xeon).", "r²SCAN saddle search and single point, in our DFT code, 3 runs (175 atoms): 332 to 2,207 s each on 8 vCPUs (Intel Xeon).", "single points in HSE06, DD-PBE0, HISS, with the search for lower states, in our DFT code, 6 runs (175 atoms): 40 to 133 s each on one H100.", "HSE06 saddle search and single point, in our DFT code, 3 runs (175 atoms): 34 to 93 s each on one H100.", "r²SCAN relaxation and single point, in our DFT code, 3 runs (175 atoms): 259 to 445 s each on 8 vCPUs (AMD EPYC, Intel Xeon).", "HSE06 relaxation and single point, in our DFT code, 3 runs (175 atoms): 24 to 27 s each on one H100.", "the whole cell's rough r²SCAN force constants, by finite differences, in our DFT code, 5 runs (175 atoms): 203 to 256 s each on one H100."]}